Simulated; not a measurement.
{"formula": "UO2Br2", "space_group": "Pnma", "property": "effective masses", "method": {"name": "r²SCAN without spin–orbit coupling or phonons, as the bare bands' conductivity masses, averaged over each edge's carriers at 300 K", "program": "The DFT code and BoltzTraP2 26.3.1"}, "notes": ["A carrier's mass is the harmonic mean over directions.", "The distance to the next band is the least at one k-point, among the states within 0.1 eV of the edge.", "Values are capped at 50 mₑ. A heavier mass is only rough, and the interpolation's noise can make it far too light.", "In reality an actinide's 5f bands are much changed by spin–orbit coupling and by correlation, which are left out, so the figures for any edge that is made of them are only a rough guide.", "The remaining notes are on the crystal's structure and ground state.", "Where empty 5f levels set the gap, that in r²SCAN can be far narrower than a hybrid functional's, and we haven't tested it against measurement.", "With spin–orbit coupling a gap in r²SCAN is usually too narrow, so it needn't be nearer the real one than the gap without."], "caution": "Some of these results are doubtful; see the notes after them.", "structure": {"cell": {"a": 5.93, "b": 8.93, "c": 8.914}, "sites": [["U", "4c", 0.0708, 0.25, 0.0739], ["O", "4c", 0.2822, 0.25, 0.9382], ["O", "4c", 0.3567, 0.25, 0.2787], ["Br", "8d", 0.2082, 0.5584, 0.1182]], "relaxed_in": "r²SCAN", "starting_structure": "a guess, made by putting other elements into another crystal's structure, and relaxing or resizing it with learned potentials"}, "values": {"electron_mass_mₑ": 28, "electron_masses_by_direction_mₑ": {"along b": 11, "along c": "over 50", "along a": "over 50"}, "electron_density_of_states_mass_mₑ": 29, "effective_density_of_conduction_states_at_300_K_per_cm3": 3.9e+21, "conduction_bottom_at": "Γ", "distance_to_the_next_conduction_band_eV": 0.0, "hole_mass_mₑ": 1.3, "hole_masses_by_direction_mₑ": {"along b": 0.6, "along a": 3.4, "along c": 3.5}, "hole_density_of_states_mass_mₑ": 1.8, "effective_density_of_valence_states_at_300_K_per_cm3": 5.8e+19, "valence_top_at": "Γ", "distance_to_the_next_valence_band_eV": 0.0}, "ground_state": {"method": "r²SCAN", "program": "dft", "energy_above_hull_meV_per_atom": 0, "magnetic_order": "none"}, "notes_on_the_results": {"notes": ["Electrons, whose edge lies at Γ: 11.4 mₑ along b, 88 along c and 150 along a, with a harmonic mean of 28.4. Their density-of-states mass, with all bands and valleys, is 28.7 mₑ. At the edge's own wavevector, the next band lies 0.01 eV higher. Among the states within 0.1 eV of the edge, that vertical distance falls to zero.", "A check of the slopes at some points suggests that the interpolation makes the electrons about 8% too heavy."], "on_the_method": {"known_error": "We have no test on bands as narrow as its electrons', whose masses depend strongly on the functional, and whose real carriers often hop as small polarons."}}, "run_times": {"this_property": ["r²SCAN single point with band energies, 6 runs (20 atoms, 24 k-points): from 10 s (bands at 35 k-points) to 40 s (bands at 320 k-points) on 16 vCPUs, summing to 2.4 min.", "r²SCAN single point with band energies (20 atoms, 24 k-points, bands at 1 k-point): 28 s on 4 vCPUs (Intel Xeon).", "BoltzTraP2, band interpolation and Boltzmann transport (20 atoms, 24 bands, 456 irreducible k-points): 13 s on 4 vCPUs (Intel Xeon).", "Together these used 41 vCPU-minutes."]}}